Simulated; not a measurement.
{"material": "Fm-3m ScSe(100) on Cmcm Gd₃NbO₇(010)", "family": "metals on semiconductors and insulators", "design": {"substrate": "Gd3NbO7", "film": "ScSe", "fit": 1}, "method": "One abrupt interface between two stoichiometric slabs in vacuum, at 0 K, with the film strained to the substrate. Indices are on the axes of each space group's standard setting. Each crystal was relaxed beforehand in r²SCAN+rVV10 in VASP. The learned potential PET-MAD ranked its faces and endings, and with D3 chose the arrangement, and but for magnetic metals and some other magnets set the film's thinning and inner displacements and each slab's far face, which DFT holds as they are. r²SCAN+rVV10 in our DFT code (PAW, 480 eV, dipole correction) relaxed up to 6 Å on each side of the interface, and the same atoms of each slab alone, for up to three pairs of endings. The values are those of the pair with the highest work of separation less the cost of its two cuts, which is the potential's less what the bare slabs gain in DFT. Band edges are those of the unstrained bulk crystals in HSE06, plus any spin–orbit shift from r²SCAN in VASP, lined up by the atoms' potentials in each slab's middle, and followed to the interface along any field there.", "check_against_measurements": {"summary": "The barriers were compared with published measurements on 249 pairs, whatever face was measured and with a pair's two barriers related by its measured gap, and were 0.45 eV off for electrons and 0.53 for holes (root mean square), with the largest misses on wide gaps. Their differences between two substrates under one metal beat predicting none, though for electrons only narrowly without the gaps of over 5 eV, but those between two metals on one substrate didn't: they were 0.44 eV off against 0.38, though 70% of those measured at 0.2 eV or more had the right sign. The works were compared with those of 62 pairs, mostly from liquid drops on ceramics or glass and then raised by 28% (the median by which the solid metals' calculated surface energies exceed their liquids' measured surface tensions), and were 0.76 J/m² too high on average, most of all on nitrides, SiC and diamond, and their differences were worse than predicting none (1.04 against 0.54 J/m²). The dipole is unchecked. Where two metals' barriers were calculated to differ by 0.65 eV or more, the measured difference was typically a third of that, so a ranking of metals is the calculation's, and may not hold in real contacts. The 25 electron barriers that were calculated at 0.6 eV or less, with 1.5 eV or more for holes, were 0.5 eV too low on average. About a fifth of the library was added after this comparison: most of its magnets, ordered alloys and semimetals, every crystal of over 24 atoms, and those with Pr, Nd or a noble gas. Eleven electron barriers with those metals, seven of them Cr's, were then 0.77 eV off, or 0.43 without Cr on BN, which was 2.2 eV too low. Three more were stopped unfinished.", "properties": {"electron barrier": {"bar": "missed, with an error in a change of substrate of 0.63 eV, against a bar of 0.40 and 1.31 for predicting no change", "least_change_taken_as_resolved": "0.65 eV"}, "hole barrier": {"bar": "missed, with an error in a change of substrate of 0.80 eV, against a bar of 0.40 and 1.71 for predicting no change", "least_change_taken_as_resolved": "0.8 eV"}}, "failed": {"a barrier's change between two metals on one substrate": "an error of 0.44 eV, against a bar of 0.40 and 0.38 for predicting no change", "work of separation": "an error in a change of 1.04 J/m², against a bar of 0.45 and 0.54 for predicting no change"}}, "known_limit": "Against measurements of liquid metals on crystals with a gap, this method's works of separation did worse than predicting no change. They are those of ideal, clean faces, and can be many times the measured ones, above all on diamond, SiC and nitrides. Where our DFT code holds a lanthanide's 4f shell in the core, it uses pslibrary's PAW files with an added f projector. That projector was set by agreement with VASP, so a repeat in VASP isn't wholly independent.", "warnings": ["The 4f electrons of Gd are held in the core, as for a trivalent atom, by pslibrary's PAW files with an added f projector that was set by agreement with VASP.", "Nothing tests how far the two crystals would react in time, or whether this interface could be grown. Other faces, endings or oxygen contents can give very different values."], "caution": "Some of these results are doubtful; see the notes after them.", "substrate": {"formula": "Gd3NbO7", "space_group": "Cmcm", "lattice_lengths_A": [7.429, 10.543, 7.512], "face": "(010)", "cells_in_the_ending": 1, "outer_planes_before_relaxing": "O, Gd₂ at 1.4 Å, O₅ at 2.5 Å (the cut goes through a plane of O₆, and leaves it partly filled, with O)", "on_the_relaxed_bare_face": "each element's outermost atom lies at a depth of 0.0 Å for O, 1.3 Å for Gd and 3.6 Å for Nb", "hse06_gap_eV": 4.26, "r2scan_rvv10_gap_without_spin_orbit_coupling_eV": 3.24, "spin_orbit_coupling_included": true, "bare_ionisation_energy_eV": 6.91, "bare_electron_affinity_eV": 2.66}, "film": {"formula": "ScSe", "space_group": "Fm-3m", "lattice_lengths_A": [5.454, 5.454, 5.454], "face": "(100)", "cells_in_the_ending": 1, "outer_planes_before_relaxing": "ScSe, ScSe at 2.7 Å", "on_the_relaxed_bare_face": "each element's outermost atom lies at a depth of 0.0 Å for Se and 0.7 Å for Sc", "note": "The lattice lengths are the unstrained crystal's, and the bare levels the strained film's.", "bare_work_function_eV": 3.45}, "fit": "4 cells of ScSe(100) on 1 of Gd₃NbO₇(010), with [01-1] along [100], in 55.8 Å² and 128 atoms; the film is strained by −2.6% and −3.7% in the plane and +1.0% along its normal", "values": {"electron_barrier_eV": 0.83, "hole_barrier_eV": 3.43, "work_of_separation_J_per_m2": 0.91, "shortest_distance_across_A": 1.93, "interface_dipole_eV": -0.03}, "standard_errors": {}, "definitions": {"electron_barrier_eV": "The substrate's conduction edge less the Fermi level.", "hole_barrier_eV": "The Fermi level less the substrate's valence edge.", "work_of_separation_J_per_m2": "The energy to part the interface into two relaxed slabs, with the film still strained.", "shortest_distance_across_A": "The shortest distance between an atom of the substrate and one of the film.", "interface_dipole_eV": "How far joining raises the film's levels against the substrate's, from where a common vacuum level puts them."}, "search": ["the learned potential PET-MAD, with D3's dispersion, relaxed 32 placings, and has a work of separation of 1.02 J/m² for this one", "Gd₃NbO₇ ends, before relaxing and in one cell of its face, in O, Gd₂ at 1.4 Å, O₅ at 2.5 Å (the cut goes through a plane of O₆, and leaves it partly filled, with O)", "ScSe ends, before relaxing and in one cell of its face, in ScSe, ScSe at 2.7 Å", "the potential has no spin, and was given Y in place of Gd"], "other_endings": [], "bonding": "shortest distance across 1.93 Å (Sc–O, the film's atom first); contacts within 1.17 times their covalent radii and 0.7 Å of both atoms' shortest: Sc–O 1.8 per nm² at 1.93 Å, Se–Gd 7.2 per nm² at 3.23–3.54 Å", "structure": {"cell_A": [[7.429, 0.0, 0.0], [0.0, 7.512, 0.0], [0.0, 0.0, 50.4]], "symbols": "O Gd Gd O O O O O O Gd Gd Nb Nb O O O O O O O Gd Gd Gd Gd O O O O O O O Gd Gd Nb Nb O O O O O O O Gd Gd Gd Gd O O O O O O O Gd Gd Nb Nb O O O O O O O Gd Gd Gd Gd O O O O O O O Gd Gd Nb Nb O O O O O O Gd Gd O Sc Se Sc Se Sc Se Sc Se Sc Se Sc Se Sc Se Sc Se Sc Se Sc Se Sc Se Sc Se Sc Se Sc Se Sc Se Sc Se Sc Se Sc Se Sc Se Sc Se", "substrate_atoms": 88, "positions_from_the_learned_potential_A": [[7.34, 5.63, 7.3], [5.76, 5.65, 8.63], [1.55, 5.61, 8.56], [3.64, 5.62, 9.33], [5.79, 0.14, 9.66], [5.8, 3.64, 9.61], [1.54, 0.11, 9.56], [1.53, 3.6, 9.58], [7.4, 5.63, 10.2], [3.73, 3.89, 10.87], [3.46, 7.41, 10.83], [7.41, 3.69, 10.74], [7.36, 0.06, 10.75], [7.43, 1.88, 11.51], [1.55, 7.33, 12.11], [1.43, 4.0, 12.15], [6.2, 7.24, 12.26], [5.97, 3.97, 12.17], [3.72, 1.88, 11.92], [3.73, 5.66, 12.18], [1.72, 1.89, 13.22], [5.71, 1.87, 13.22], [1.94, 5.66, 13.57], [5.48, 5.61, 13.6], [0.0, 1.88, 14.59], [0.0, 5.63, 14.66], [2.26, 0.24, 14.72], [2.26, 3.52, 14.72], [5.17, 0.24, 14.72], [5.17, 3.52, 14.72], [3.71, 5.63, 15.33], [0.0, 3.76, 16.03], [0.0, 0.0, 16.03], [3.71, 3.76, 16.03], [3.71, 0.0, 16.03], [3.71, 1.88, 16.72], [5.17, 7.27, 17.33], [5.17, 3.99, 17.33], [2.26, 7.27, 17.33], [2.26, 3.99, 17.33], [0.0, 1.88, 17.39], [0.0, 5.63, 17.46], [5.44, 1.88, 18.47], [1.99, 1.88, 18.47], [5.7, 5.63, 18.85], [1.72, 5.63, 18.85], [3.71, 1.88, 19.87], [3.71, 5.63, 19.93], [5.97, 0.24, 19.99], [5.97, 3.52, 19.99], [1.46, 0.24, 19.99], [1.46, 3.52, 19.99], [0.0, 5.63, 20.6], [3.71, 3.76, 21.3], [3.71, 0.0, 21.3], [0.0, 3.76, 21.3], [0.0, 0.0, 21.3], [0.0, 1.88, 22.0], [1.46, 7.27, 22.6], [1.46, 3.99, 22.6], [5.97, 7.27, 22.6], [5.97, 3.99, 22.6], [3.71, 1.88, 22.66], [3.71, 5.63, 22.73], [1.76, 1.86, 23.68], [5.66, 1.91, 23.72], [2.0, 5.62, 24.08], [5.44, 5.65, 24.09], [0.02, 1.93, 25.09], [0.0, 5.63, 25.37], [2.19, 0.21, 25.19], [2.48, 3.46, 25.08], [5.12, 0.28, 25.24], [5.24, 3.57, 25.2], [3.7, 5.65, 25.82], [7.18, 3.66, 26.44], [0.22, 0.13, 26.36], [3.65, 3.81, 26.56], [3.74, 7.44, 26.61], [3.69, 1.88, 27.16], [5.11, 7.32, 27.91], [5.28, 3.85, 27.76], [2.08, 7.44, 27.75], [2.06, 3.89, 27.68], [7.37, 1.85, 27.9], [5.36, 1.85, 28.73], [1.97, 1.92, 28.69], [3.65, 2.11, 30.03], [7.37, 2.15, 42.65], [1.8, 0.27, 43.1], [1.8, 0.27, 40.3], [7.37, 2.15, 40.07], [7.38, 2.16, 37.42], [1.8, 0.28, 37.42], [1.8, 0.25, 34.52], [7.38, 2.14, 34.79], [7.37, 2.15, 32.24], [1.75, 0.23, 31.69], [3.66, 2.15, 42.65], [5.52, 0.27, 43.1], [5.52, 0.27, 40.3], [3.66, 2.15, 40.07], [3.66, 2.16, 37.42], [5.52, 0.28, 37.42], [5.53, 0.25, 34.52], [3.66, 2.15, 34.7], [3.66, 2.15, 31.93], [5.57, 0.24, 31.69], [7.37, 5.9, 42.65], [1.8, 4.02, 43.1], [1.8, 4.02, 40.3], [7.37, 5.9, 40.07], [7.38, 5.91, 37.42], [1.8, 4.04, 37.42], [1.79, 4.03, 34.52], [7.37, 5.9, 34.78], [7.37, 5.89, 32.22], [1.76, 4.05, 31.69], [3.66, 5.9, 42.65], [5.52, 4.02, 43.1], [5.52, 4.02, 40.3], [3.66, 5.9, 40.07], [3.66, 5.91, 37.42], [5.52, 4.04, 37.42], [5.53, 4.03, 34.53], [3.66, 5.9, 34.75], [3.66, 5.89, 32.15], [5.56, 4.04, 31.7]], "relaxed_positions_A": [[7.34, 5.63, 7.3], [5.76, 5.65, 8.63], [1.55, 5.61, 8.56], [3.64, 5.62, 9.33], [5.79, 0.14, 9.66], [5.8, 3.64, 9.61], [1.54, 0.11, 9.56], [1.53, 3.6, 9.58], [7.4, 5.63, 10.2], [3.73, 3.89, 10.87], [3.46, 7.41, 10.83], [7.41, 3.69, 10.74], [7.36, 0.06, 10.75], [7.43, 1.88, 11.51], [1.55, 7.33, 12.11], [1.43, 4.0, 12.15], [6.2, 7.24, 12.26], [5.97, 3.97, 12.17], [3.72, 1.88, 11.92], [3.73, 5.66, 12.18], [1.72, 1.89, 13.22], [5.71, 1.87, 13.22], [1.94, 5.66, 13.57], [5.48, 5.61, 13.6], [0.0, 1.88, 14.59], [0.0, 5.63, 14.66], [2.26, 0.24, 14.72], [2.26, 3.52, 14.72], [5.17, 0.24, 14.72], [5.17, 3.52, 14.72], [3.71, 5.63, 15.33], [0.0, 3.76, 16.03], [0.0, 0.0, 16.03], [3.71, 3.76, 16.03], [3.71, 0.0, 16.03], [3.71, 1.88, 16.72], [5.17, 7.27, 17.33], [5.17, 3.99, 17.33], [2.26, 7.27, 17.33], [2.26, 3.99, 17.33], [0.0, 1.88, 17.39], [0.0, 5.63, 17.46], [5.44, 1.88, 18.47], [1.99, 1.88, 18.47], [5.7, 5.63, 18.85], [1.72, 5.63, 18.85], [3.71, 1.88, 19.87], [3.71, 5.63, 19.93], [5.97, 0.24, 19.99], [5.97, 3.52, 19.99], [1.46, 0.24, 19.99], [1.46, 3.52, 19.99], [0.0, 5.63, 20.6], [3.71, 3.76, 21.3], [3.71, 0.0, 21.3], [0.0, 3.76, 21.3], [0.0, 0.0, 21.3], [0.0, 1.88, 22.0], [1.46, 7.27, 22.6], [1.46, 3.99, 22.6], [5.97, 7.27, 22.6], [5.97, 3.99, 22.6], [3.71, 1.88, 22.66], [3.71, 5.63, 22.73], [1.76, 1.86, 23.73], [5.66, 1.9, 23.74], [2.0, 5.62, 24.15], [5.43, 5.64, 24.15], [0.0, 1.89, 25.15], [-0.0, 5.64, 25.39], [2.21, 0.21, 25.25], [2.39, 3.49, 25.18], [5.08, 0.26, 25.23], [5.2, 3.55, 25.23], [3.71, 5.64, 25.91], [7.27, 3.65, 26.49], [0.15, 0.12, 26.47], [3.68, 3.8, 26.65], [3.74, 7.46, 26.67], [3.71, 1.88, 27.26], [5.25, 7.35, 27.84], [5.3, 3.87, 27.79], [2.12, 7.41, 27.81], [2.11, 3.91, 27.77], [7.41, 1.88, 27.95], [5.41, 1.86, 28.87], [1.99, 1.91, 28.86], [3.7, 2.13, 30.16], [7.4, 2.12, 42.87], [1.82, 0.24, 43.32], [1.83, 0.24, 40.51], [7.4, 2.12, 40.29], [7.4, 2.13, 37.63], [1.83, 0.25, 37.63], [1.82, 0.24, 34.4], [7.4, 2.13, 34.97], [7.4, 2.14, 32.35], [1.77, 0.21, 31.63], [3.68, 2.12, 42.87], [5.54, 0.24, 43.32], [5.54, 0.24, 40.51], [3.68, 2.12, 40.29], [3.69, 2.13, 37.63], [5.54, 0.25, 37.63], [5.56, 0.24, 34.41], [3.69, 2.13, 34.89], [3.69, 2.14, 32.1], [5.61, 0.21, 31.64], [7.4, 5.88, 42.87], [1.82, 4.0, 43.32], [1.83, 4.0, 40.51], [7.4, 5.88, 40.29], [7.4, 5.89, 37.63], [1.83, 4.01, 37.63], [1.82, 4.02, 34.43], [7.4, 5.89, 34.99], [7.41, 5.87, 32.36], [1.77, 4.04, 31.65], [3.68, 5.88, 42.87], [5.54, 4.0, 43.32], [5.54, 4.0, 40.51], [3.68, 5.88, 40.29], [3.69, 5.89, 37.63], [5.54, 4.01, 37.63], [5.55, 4.01, 34.43], [3.69, 5.89, 34.93], [3.69, 5.88, 32.25], [5.61, 4.04, 31.66]], "largest_force_eV_per_A": 0.079}, "notes_on_the_results": {"warnings": ["Gd₃NbO₇'s bare levels, and so the dipole, are those of its partly filled plane, and may be far from a real surface's. So may the line-up, where the crystals hardly bond."]}, "run_times": ["structure search with the learned potential PET-MAD and D3 (128 atoms): 326 s on 16 vCPUs (AMD EPYC).", "r²SCAN+rVV10 potentials and edges of a bulk crystal in our DFT code (22 atoms): 8 s on 16 vCPUs (AMD EPYC).", "HSE06 band edges of a bulk crystal in our DFT code (22 atoms): 48 s on 60 vCPUs (AMD EPYC).", "r²SCAN+rVV10 relaxation of a slab in our DFT code, 2 runs (88 to 128 atoms): 245 to 3,819 s each on 16 vCPUs (AMD EPYC, Intel Xeon).", "r²SCAN+rVV10 single point of a slab in our DFT code, 2 runs (88 to 128 atoms): 197 to 3,319 s each on 16 vCPUs (AMD EPYC, Intel Xeon).", "r²SCAN+rVV10 relaxation of a slab in our DFT code (40 atoms): 51 s on 16 vCPUs (AMD EPYC).", "r²SCAN+rVV10 single point of a slab in our DFT code (40 atoms): 23 s on 16 vCPUs (AMD EPYC)."]}